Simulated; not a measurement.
{"property": "segregation of a dopant, solute or vacancy to a planar fault", "host": "SiC", "host_structure": "4H", "fault": "single Shockley stacking fault (3,1) on (0 0 0 1)", "guest": "C on a site of Si, neutral", "series": ["Guests on sites of Si at the single Shockley stacking fault (3,1) on (0 0 0 1) in 4H-SiC"], "definition": "A segregation energy is that of the cell with the guest at a site, less that with it at the reference, 13.5 Å from the fault's middle. A negative one means that the fault binds the guest. The fault's numbers are Zhdanov's, counted towards the Si face. The record is for this charge alone, which needn't be the stable one. The perfect crystal has two unlike sites, and the reference is the lower, which is cubic. Far from the fault the hexagonal one lies 0.043 eV higher in r²SCAN, and that much of such a site's energy isn't the fault's doing.", "method": "r²SCAN in VASP 6.6.1, with plane waves and PAW, in a fixed periodic cell of 288 sites, in which the faults lie 30 Å apart and the guest 10.7 Å from its images. The learned potential PET-MAD, which knows no charge, relaxed 24 starts, with the guest or its neighbours pushed off each site. r²SCAN relaxed every atom, from each ideal site, shaken and without symmetry. It took the PAW files Si and C, and our own optimiser moved the atoms. Any Bader charges are critic2's, on VASP's grid, and any moments are within the PAW spheres. The plane waves had a cutoff of 500 eV, with Gaussian smearing of 0.01 eV, and energies are taken to zero width. The k-mesh was 2×2×1, shifted off Γ. Each final structure was run with and without spin, unless it had closed shells and a gap of over 0.4 eV, and the lower state kept. HSE06 and PBEsol repeated the main sites as single points on r²SCAN's structures, at 500 and 500 eV. The structures were scaled by 1.001 for PBEsol, which brings the pure host to that functional's own volume. HSE06 began from r²SCAN's spin, at the one k-point (¼, ¼, ¼) and with a coarser grid for the orbitals, and its energies add r²SCAN's change from those to its own mesh and grid. There is no spin–orbit coupling, and no vibration or temperature. Neighbours are listed out to 2.30 Å, or to 1.22 times the nearest one's distance if that is more. The clean fault's and the perfect crystal's values are from smaller cells, with their own meshes and cutoffs.", "known_errors": "No segregation energy has been checked against a measurement. Wider or longer cells moved ten guests' energies by 0.003 eV (3%) on average, and at most by 0.019. A search with about three times the starts, and harder shakes, changed one of 32 cases drawn at random by over 0.01 eV: an interstitial H, by 0.08. None of those guests had a lone pair. Any checks and tests that are quoted were made in another program, our DFT code, on like cells. On 33 cases in semiconductors, the two programs' segregation energies differed on average by 0.005 eV (2%) in r²SCAN and 0.004 (2%) in HSE06, and at most by 0.04 of 1.5 eV.", "segregation_energy_on_the_site_nearest_the_fault's_middle_eV": {"r2SCAN": 0.017, "HSE06": 0.021, "PBEsol": 0.025}, "agreement": "The methods agree on the sign. They span 0.008, or 38% of their mean size.", "lowest_site_near_the_fault": {"height_ang": -3.47, "segregation_energy_eV": {"r2SCAN": -0.009, "HSE06": -0.009, "PBEsol": -0.009}}, "sites": [{"height_ang": -0.95, "segregation_energy_eV": {"r2SCAN": 0.017, "HSE06": 0.021, "PBEsol": 0.025}, "r2SCAN": {"without_the_guest": {"stacking": "cubic", "neighbours_ang": "3 C at 1.883, 1 C at 1.888"}, "neighbours_ang": "4 C at 1.681", "move_off_the_site_ang": 0.0, "bader_charge_e": 0.1, "gap_on_a_mesh_that_misses_the_band_edges_eV": 2.73}}, {"height_ang": 1.57, "segregation_energy_eV": {"r2SCAN": 0.05, "HSE06": 0.05, "PBEsol": 0.057}, "r2SCAN": {"without_the_guest": {"stacking": "hexagonal", "neighbours_ang": "3 C at 1.884, 1 C at 1.893"}, "neighbours_ang": "3 C at 1.679, 1 C at 1.699", "move_off_the_site_ang": 0.01, "bader_charge_e": 0.1, "gap_on_a_mesh_that_misses_the_band_edges_eV": 2.73}}, {"height_ang": -3.47, "segregation_energy_eV": {"r2SCAN": -0.009, "HSE06": -0.009, "PBEsol": -0.009}, "r2SCAN": {"without_the_guest": {"stacking": "cubic", "neighbours_ang": "3 C at 1.882, 1 C at 1.888"}, "neighbours_ang": "4 C at 1.677", "move_off_the_site_ang": 0.01, "bader_charge_e": 0.1, "gap_on_a_mesh_that_misses_the_band_edges_eV": 2.72}}, {"height_ang": 4.09, "segregation_energy_eV": {"r2SCAN": 0.027}, "r2SCAN": {"without_the_guest": {"stacking": "hexagonal", "neighbours_ang": "3 C at 1.884, 1 C at 1.893"}, "neighbours_ang": "3 C at 1.675, 1 C at 1.695", "move_off_the_site_ang": 0.0, "bader_charge_e": 0.1, "gap_on_a_mesh_that_misses_the_band_edges_eV": 2.68}}, {"height_ang": -13.54, "role": "the reference", "stands_at_eV": 0.0, "r2SCAN": {"without_the_guest": {"stacking": "cubic", "neighbours_ang": "3 C at 1.882, 1 C at 1.888"}, "neighbours_ang": "4 C at 1.676", "move_off_the_site_ang": 0.01, "bader_charge_e": 0.1, "gap_on_a_mesh_that_misses_the_band_edges_eV": 2.71}}, {"height_ang": 14.16, "segregation_energy_eV": {"r2SCAN": 0.043}, "r2SCAN": {"without_the_guest": {"stacking": "hexagonal", "neighbours_ang": "3 C at 1.885, 1 C at 1.894"}, "neighbours_ang": "3 C at 1.679, 1 C at 1.698", "move_off_the_site_ang": 0.01, "bader_charge_e": 0.1, "gap_on_a_mesh_that_misses_the_band_edges_eV": 2.71}}], "relaxation_volume_at_the_reference_from_the_cell's_pressure_r2SCAN_ang3": -9.6, "clean_fault_r2SCAN": {"energy_mJ_per_m2": 15.1, "expansion_along_the_normal_ang": 0.001, "volume_for_each_site_ang3": 10.32}, "perfect_crystal_r2SCAN": {"space_group": "P6_3mc (186)", "unstrained_cell_to_which_the_indices_refer": {"a_ang": 3.076, "b_ang": 3.076, "c_ang": 10.071, "alpha": 90.0, "beta": 90.0, "gamma": 120.0}, "bulk_modulus_at_fixed_shape_and_sites_GPa": 228, "unstrained_gap_on_its_own_denser_mesh_eV": 2.61}, "structures_r2SCAN": {"about": "The atoms are those nearest the guest, in Å from it, with z along the fault's normal.", "cell_ang": [[9.228, -5.328, 0.0], [0.0, 10.655, 0.0], [-1.538, -0.888, 30.214]], "at_a_height_of_-0.95_ang": ["C 0.000 0.000 0.000", "C -1.373 -0.792 -0.558", "C 0.000 1.586 -0.558", "C 1.373 -0.792 -0.559", "C -0.001 0.001 1.682", "Si -1.502 -0.867 -2.478", "Si 0.000 1.735 -2.478", "Si 1.502 -0.867 -2.478", "Si 0.000 -1.757 2.463", "Si -1.523 0.879 2.463", "Si 1.522 0.879 2.463", "Si -1.502 -2.629 0.006", "Si 1.526 2.616 0.006", "Si 1.502 -2.629 0.006", "Si -3.028 0.014 0.006", "Si -1.526 2.616 0.006", "Si 3.028 0.015 0.006"], "at_the_reference": ["C 0.000 0.000 0.000", "C -1.368 -0.790 -0.562", "C 0.000 1.580 -0.562", "C 1.368 -0.790 -0.562", "C 0.000 0.000 1.677", "Si 1.522 0.879 2.458", "Si -0.001 -1.758 2.459", "Si -1.523 0.879 2.459", "Si 1.526 2.614 0.001", "Si 3.027 0.014 0.001", "Si -1.501 -2.629 0.001", "Si -1.527 2.614 0.001", "Si 1.501 -2.629 0.001", "Si -3.027 0.014 0.001", "Si -1.502 -0.867 -2.489", "Si 0.000 1.735 -2.489", "Si 1.503 -0.867 -2.489", "C 0.000 0.000 -3.173"]}, "run_times": ["r²SCAN relaxation of the perfect crystal, in VASP (8 atoms): 614 s on 16 vCPUs (AMD EPYC).", "r²SCAN relaxation of a fault, with single points of it and of the perfect crystal, in VASP (24 atoms): 473 s on 32 vCPUs (AMD EPYC).", "a search of a guest's sites and forms on the learned potential PET-MAD (288 atoms): 175 s on 16 vCPUs (AMD EPYC).", "r²SCAN runs of the wide cell without a guest, in VASP, 2 runs (288 atoms): 1,141 to 6,084 s each on 32 vCPUs (AMD EPYC).", "r²SCAN relaxation and single point of a guest at one site, in VASP, 6 runs (288 atoms): 3,895 to 6,490 s each on 32 vCPUs (AMD EPYC, Intel Xeon).", "HSE06 single points on r²SCAN's structures, in VASP, 4 runs (288 atoms): 2,437 to 3,033 s each on 32 vCPUs (AMD EPYC).", "PBEsol search for the perfect crystal's volume, in VASP (8 atoms): 41 s on 16 vCPUs (AMD EPYC).", "PBEsol single points on r²SCAN's structures, in VASP, 4 runs (288 atoms): 296 to 1,329 s each on 32 vCPUs (AMD EPYC)."]}